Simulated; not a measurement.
{"series": "Adsorption of SiMe3(NMe2) on hydroxylated Al₂O₃", "what_changes": "its form and face", "about": "These values are gathered from the members' own records, and the series may have further members that aren't given here. A pair of members is compared in the methods that have both. The methods disagree on it if two put it in opposite orders, each by more than any stated margin, and it's otherwise too close to tell if one is within that margin. Signs are counted likewise. A percentage is null where the mean size is within the margin. Agreement between methods doesn't show that they're right.", "quantities": [{"quantity": "adsorption energy, in eV", "methods_and_checks": ["Plane-wave PAW DFT, with one adsorbate in a periodic slab's cell. A learned potential proposed the poses, r²SCAN+rVV10 relaxed the best, and the other functionals took its lowest structure, which they relaxed again on metals and left as it was elsewhere, so another form may be lower in them. Each value is for the lowest structure found in which the adsorbate stays whole, counted from the clean slab and the free adsorbate, and is negative for binding. A member that reacted in every start, or in effect in its lowest structure, is missing. Reactions weren't searched for and no barrier was calculated, so a member with no remark on a lower product may be only metastable too. Members can also differ in their cell, as each one's coverage shows, and unlike surfaces in their slab's thickness and in how fully they're ended."], "members": [{"member": "hydroxylated α-Al₂O₃(0001), with 15.3 bridging OH per nm²", "note": "0.7 per nm²; hydrogen-bonded; its class is unchecked against measurements", "r²SCAN+rVV10": -0.82, "rev-vdW-DF2": -0.74, "RPBE-D3": -0.88, "HSE06-D3": -0.9, "ωB97M-V": -0.86}, {"member": "hydroxylated α-Al₂O₃(1-102), with 4.1 terminal OH and 4.1 bridging OH per nm²", "note": "0.8 per nm²; hydrogen-bonded; counted from a metastable form of the clean slab; its class is unchecked against measurements", "r²SCAN+rVV10": -0.82, "rev-vdW-DF2": -0.74, "RPBE-D3": -0.82, "HSE06-D3": -0.9, "ωB97M-V": -0.8}, {"member": "amorphous Al₂O₃ with 7.2 OH per nm²", "note": "0.9 per nm²; N bonded to the surface's Al at 2.12 Å; counted from a metastable form of the clean slab; its class is unchecked against measurements", "r²SCAN+rVV10": -1.18, "rev-vdW-DF2": -1.04, "RPBE-D3": -1.13, "HSE06-D3": -1.15, "ωB97M-V": -1.3}], "agreement": {"margin": 0.05, "all methods": {"on_each_member's_sign": {"agree": 3, "disagree": 0}, "on_each_pair's_order": {"agree": 2, "disagree": 0, "too_close_to_tell": 1}}, "rev-vdW-DF2 against r²SCAN+rVV10": {"on_each_member's_sign": {"agree": 3, "disagree": 0}, "on_each_pair's_order": {"agree": 2, "disagree": 0, "too_close_to_tell": 1}, "mean_difference": 0.1, "mean_absolute_difference_as_percent_of_the_mean_size": 10.6, "mean_absolute_difference_in_changes_between_members_as_percent_of_their_mean_size": 16.7}, "RPBE-D3 against r²SCAN+rVV10": {"on_each_member's_sign": {"agree": 3, "disagree": 0}, "on_each_pair's_order": {"agree": 2, "disagree": 0, "too_close_to_tell": 1}, "mean_difference": -0.00333, "mean_absolute_difference_as_percent_of_the_mean_size": 3.9, "mean_absolute_difference_in_changes_between_members_as_percent_of_their_mean_size": 30.6}, "HSE06-D3 against r²SCAN+rVV10": {"on_each_member's_sign": {"agree": 3, "disagree": 0}, "on_each_pair's_order": {"agree": 2, "disagree": 0, "too_close_to_tell": 1}, "mean_difference": -0.0433, "mean_absolute_difference_as_percent_of_the_mean_size": 6.7, "mean_absolute_difference_in_changes_between_members_as_percent_of_their_mean_size": 30.6}, "ωB97M-V against r²SCAN+rVV10": {"on_each_member's_sign": {"agree": 3, "disagree": 0}, "on_each_pair's_order": {"agree": 2, "disagree": 0, "too_close_to_tell": 1}, "mean_difference": -0.0467, "mean_absolute_difference_as_percent_of_the_mean_size": 6.4, "mean_absolute_difference_in_changes_between_members_as_percent_of_their_mean_size": 38.9}}}]}